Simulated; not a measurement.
{"subject": "Segregation of O to the Σ11 (332)[1-10] symmetric tilt boundary of Cu (fcc)", "series": ["Guests at the Σ11 (332)[1-10] symmetric tilt boundary of Cu (fcc), in which the guest changes", "O at the grain boundaries of Cu (fcc), in which the boundary changes", "O at the Σ11 (332)[1-10] symmetric tilt boundary of fcc metals, in which the host changes"], "method": "Plane-wave PAW r²SCAN, at a cutoff of 540 eV, with no spin–orbit coupling, zero-point energy or entropy. The periodic cell has 248 sites and one guest for every 1.20 nm² of the boundary, 10.1 Å from its images. Its size is fixed, and its second boundary, whose atoms are held, is 12.1 Å away. The learned potential PET-MAD proposed forms at the boundary from 68 starts. r²SCAN relaxed 6 of those forms, mostly the likeliest to be lowest. The perfect crystal, in a cell of 108 sites, was searched likewise. The starts had the guest both on sites and in holes, and an atom that it replaces goes to the perfect crystal. A guest beside a vacancy wasn't tried, and a large one may lie lower there. Relaxations ran to 0.015 eV/Å, looser than the program's default, on 4 k-points with a Gaussian smearing of 0.25 eV. Each energy is a single point on 21 k-points, at a smearing of 0.15 eV, with a search for lower electronic states, extrapolated to no smearing. In those the program solves a few k-points and interpolates to the rest, which isn't its default, and the search's trials take a coarser mesh. The other cells' meshes are about as dense. The other methods are such single points on r²SCAN's lowest structures, scaled to their own volume of Cu: PBEsol (510 eV, lengths × 0.9964) and RPBE (510 eV, lengths × 1.0269). Neighbours are an element's atoms up to 1.25 times as far as its nearest. A segregation energy is a form's energy less that of the guest's lowest form in the perfect crystal, so a negative one means that the boundary binds it. Whether the guest would dissolve or precipitate isn't tested.", "known_errors": "In our tests on 14 cases in metals, twice the area moved the lowest segregation energy by 0.04 eV on average (6% of the mean size, and at most 0.20 eV), and the change in the work of separation by 0.05 eV on average (5% of the mean size, and at most 0.39 eV). Harder searches on other potentials found a form over 0.05 eV lower, in the bulk or at the boundary, in none of 40 random cases, and on the faces in 1 of 40.", "lab_check": "This sort missed its lab check, of segregation energies in metals. Differences between guests' enthalpies in one metal were off by 0.43 eV, or 139% of their measured size. The median of three of our higher-energy boundaries stood for a polycrystal. Ours is the lowest site's energy at 0 K, while a measurement is made hot, and averages over many sites.", "clean_boundary": {"method": "r²SCAN", "crystal": "fcc", "sigma": 11, "disorientation_deg": 50.48, "energy_J_m2": 0.771, "excess_volume_A": 0.24, "work_of_separation_J_m2": 2.65, "roomiest_hole_radius_A": 2.02, "roomiest_hole_radius_in_the_bulk_A": 1.79, "repeat_in_coincidence_cells": 1, "found_by": "A search of 1,352 trials on interatomic potentials, ranked by the learned PET-MAD, varied the grains' slide, the boundary's number of atoms and its repeat, at the crystal's composition. r²SCAN relaxed the lowest candidates, and this is the lowest of those that ended soundly, or the simplest that ties with it."}, "in_the_perfect_crystal": [{"form": "interstitial", "r²SCAN": {"nearest_site_of_the_clean_cell_A": 1.79, "guest_to_neighbours_A": {"Cu": [1.96, 1.96, 1.96, 1.96, 1.97, 1.97]}, "guest_Voronoi_volume_A3": 7.6, "largest_move_of_the_host_A": 0.18, "guest_Bader_charge_e": -1.17}}, {"form": "in place of Cu", "r²SCAN": {"site_without_the_guest": {"neighbours": "12 Cu at a mean 2.53 Å", "Voronoi_volume_A3": 11.4}, "guest_off_that_site_A": 0.98, "guest_to_neighbours_A": {"Cu": [2.0, 2.0, 2.0, 2.01]}, "guest_Voronoi_volume_A3": 10.8, "largest_move_of_the_host_A": 0.07, "guest_Bader_charge_e": -1.06, "above_the_lowest_eV": 0.28}}], "at_the_boundary": [{"form": "interstitial, 0.5 Å from the plane", "such_places_per_nm2": 6.67, "r²SCAN": {"nearest_site_of_the_clean_cell_A": 1.9, "guest_to_neighbours_A": {"Cu": [2.07, 2.07, 2.12, 2.13, 2.14, 2.14, 2.48, 2.48]}, "guest_Voronoi_volume_A3": 8.9, "largest_move_of_the_host_A": 0.18, "guest_Bader_charge_e": -1.12, "segregation_energy_eV": -1.0}}, {"form": "interstitial, on the plane", "such_places_per_nm2": 6.67, "r²SCAN": {"nearest_site_of_the_clean_cell_A": 1.45, "guest_to_neighbours_A": {"Cu": [1.89, 1.89, 1.93, 1.93]}, "guest_Voronoi_volume_A3": 10.2, "largest_move_of_the_host_A": 0.44, "guest_Bader_charge_e": -1.09, "segregation_energy_eV": -0.86}}, {"form": "interstitial, 2.2 Å from the plane", "such_places_per_nm2": 6.67, "r²SCAN": {"nearest_site_of_the_clean_cell_A": 1.26, "guest_to_neighbours_A": {"Cu": [1.96, 1.99, 1.99, 1.99, 2.0]}, "guest_Voronoi_volume_A3": 9.1, "largest_move_of_the_host_A": 0.7, "guest_Bader_charge_e": -1.12, "segregation_energy_eV": -0.75}}, {"form": "interstitial, 0.8 Å from the plane", "such_places_per_nm2": 6.67, "r²SCAN": {"nearest_site_of_the_clean_cell_A": 1.56, "guest_to_neighbours_A": {"Cu": [1.9, 1.92, 1.99, 2.05, 2.06]}, "guest_Voronoi_volume_A3": 9.7, "largest_move_of_the_host_A": 0.35, "guest_Bader_charge_e": -1.1, "segregation_energy_eV": -0.74}}, {"form": "in place of Cu, 0.9 Å from the plane", "such_places_per_nm2": 6.67, "r²SCAN": {"site_without_the_guest": {"neighbours": "10 Cu at a mean 2.46 Å", "Voronoi_volume_A3": 11.5}, "guest_off_that_site_A": 1.36, "guest_to_neighbours_A": {"Cu": [1.93, 1.93, 1.93, 1.97]}, "guest_Voronoi_volume_A3": 11.3, "largest_move_of_the_host_A": 0.16, "guest_Bader_charge_e": -1.07, "segregation_energy_eV": -0.6}}, {"form": "interstitial, 2.5 Å from the plane", "such_places_per_nm2": 6.67, "r²SCAN": {"nearest_site_of_the_clean_cell_A": 1.66, "guest_to_neighbours_A": {"Cu": [1.94, 1.94, 1.96, 1.96, 2.26, 2.27]}, "guest_Voronoi_volume_A3": 8.7, "largest_move_of_the_host_A": 0.4, "guest_Bader_charge_e": -1.13, "segregation_energy_eV": -0.56}}], "lowest_form": {"segregation_energy_eV": {"r²SCAN": -1.0, "PBEsol": -1.06, "RPBE": -0.84}, "agreement": "The methods agree on the sign. In r²SCAN, PBEsol and RPBE the boundary binds the guest. They span 0.22 eV, or 21% of the largest."}, "cohesion": {"method": "The cell is parted at the weakest cut that was found for the clean boundary (others may be as weak) by 13 Å of vacuum, with a dipole correction, and relaxed. The change in the work of separation is the guest's energy on the faces less that in its lowest form at the boundary (Rice and Wang's measure), so a positive one strengthens it and a negative one embrittles it. This is ideal brittle parting, with no plasticity, and it matters only as far as the guest gathers there. r²SCAN relaxed 5 of the potential's forms on the faces.", "lab_check": "This sort passed its lab check, of the sign of a guest's effect on cohesion in metals. Most of those measurements are loose, and the size of the change is unchecked.", "with_the_guest_in_its_lowest_form_on_or_just_under_either_face": {"form": "added, 1.1 Å beyond the outermost plane of a face", "r²SCAN": {"guest_to_neighbours_A": {"Cu": [1.85, 1.85, 1.9]}, "largest_move_of_the_host_A": 0.16, "guest_Bader_charge_e": -1.03, "change_in_work_function_eV": 0.27, "segregation_energy_eV": -2.16}, "change_in_work_of_separation_eV_per_guest": {"r²SCAN": -1.17, "PBEsol": -1.24, "RPBE": -1.25}, "at_this_coverage": {"r²SCAN": {"J_m2": -0.16, "percent_of_the_clean_work": -5.9}}, "agreement": "The methods agree on the sign. In r²SCAN, PBEsol and RPBE it lowers the work of separation of the boundary. They span 0.08 eV, or 6% of the largest."}, "with_the_guest_left_where_that_cut_finds_it": {"form": "added, 0.3 Å beyond the outermost plane of a face", "r²SCAN": {"guest_to_neighbours_A": {"Cu": [1.85, 1.85, 1.97]}, "largest_move_of_the_host_A": 0.15, "guest_Bader_charge_e": -1.03, "change_in_work_function_eV": 0.15, "segregation_energy_eV": -1.86}, "change_in_work_of_separation_eV_per_guest": {"r²SCAN": -0.86, "PBEsol": -0.93, "RPBE": -0.96}, "at_this_coverage": {"r²SCAN": {"J_m2": -0.11, "percent_of_the_clean_work": -4.3}}, "agreement": "The methods agree on the sign. In r²SCAN, PBEsol and RPBE it lowers the work of this parting, which isn't the easiest. They span 0.10 eV, or 10% of the largest."}}, "structure": {"about": "The lowest form at the boundary, relaxed in r²SCAN, in Å, from the guest outwards. The boundary is normal to z.", "cell": [[10.113, 0.0, 0.0], [5.057, 11.859, 0.0], [0.0, 0.0, 24.108]], "atoms": "O 0.00 0.00 0.00; Cu 1.32 1.12 -1.14; Cu -1.33 1.12 -1.14; Cu -0.01 1.76 1.19; Cu 1.30 -0.42 1.64; Cu -1.31 -0.42 1.63; Cu 0.00 -1.02 -1.88; Cu 1.29 -2.12 -0.07; Cu -1.30 -2.12 -0.07; Cu 2.54 1.73 1.14; Cu -2.55 1.73 1.14; Cu 2.54 -0.99 -1.86; Cu -2.54 -0.99 -1.86; Cu -0.01 -2.72 1.94; Cu -0.01 3.31 -0.93; Cu -0.01 0.58 3.51; Cu 0.00 2.14 -3.13; Cu 1.26 0.05 -3.68; Cu -1.27 0.06 -3.67; Cu 3.80 1.03 -1.02; Cu -3.81 1.03 -1.02; Cu 1.26 -3.20 -2.20; Cu -1.27 -3.20 -2.20; Cu 3.80 -0.38 1.58; Cu -3.81 -0.38 1.58; Cu 2.53 -2.69 1.94; Cu -2.54 -2.69 1.94; Cu 0.00 -4.23 -0.14; Cu 1.26 3.89 1.10; Cu -1.27 3.90 1.09; Cu 2.53 3.28 -0.92; Cu -2.54 3.28 -0.92; Cu 3.79 -2.04 -0.08; Cu -3.80 -2.04 -0.08; Cu 1.26 -1.62 3.82; Cu -1.27 -1.62 3.82; Cu 2.53 0.59 3.50; Cu -2.54 0.59 3.50; Cu 1.26 2.73 3.20; Cu -1.27 2.73 3.20; Cu 2.53 2.12 -3.10; Cu -2.54 2.12 -3.10; Cu 0.00 -2.10 -4.10; Cu 2.53 -4.22 -0.14; Cu -2.54 -4.22 -0.14; Cu 2.53 -2.10 -4.11; Cu -2.53 -2.10 -4.11; Cu 3.79 0.05 -3.67; Cu -3.80 0.05 -3.67; Cu 1.26 4.34 -2.81; Cu -1.27 4.34 -2.81; Cu -3.80 -3.19 -2.19; Cu 5.05 1.73 1.14; Cu 1.26 -4.93 2.01; Cu -5.06 -0.97 -1.85; Cu -1.27 -4.93 2.01; Cu 3.79 3.91 1.10; Cu 3.79 -1.61 3.81; Cu -3.80 -1.61 3.81; Cu 0.00 -3.85 4.11; Cu 0.00 1.09 -5.53; Cu 3.79 2.73 3.20; Cu -3.80 2.73 3.20; Cu 0.00 4.95 2.87; Cu 1.26 5.56 -0.57; Cu -1.27 5.56 -0.57; Cu 0.00 -0.55 5.73; Cu 1.26 1.63 5.43; Cu -1.27 1.63 5.43; Cu 0.00 -5.34 -2.49; Cu -5.06 -2.68 1.93; Cu 5.05 3.27 -0.92; Cu 1.26 3.21 -5.04; Cu -1.27 3.21 -5.05; Cu 2.53 -3.85 4.10; Cu -2.53 -3.85 4.10; Cu 2.53 1.09 -5.52; Cu 5.05 0.59 3.50; Cu -2.53 1.09 -5.53; Cu 1.26 -1.02 -6.03; Cu -1.27 -1.02 -6.03; Cu 2.52 4.95 2.88; Cu -2.53 4.95 2.87; Cu 2.53 -0.55 5.73; Cu -2.53 -0.55 5.72; Cu 1.26 -4.28 -4.42; Cu -1.27 -4.28 -4.42; Cu 5.05 2.12 -3.10; Cu 0.00 3.81 5.12; Cu 2.53 -5.33 -2.49; Cu -2.53 -5.33 -2.49; Cu 3.79 4.34 -2.81; Cu -3.80 -4.93 2.01; Cu -5.06 -4.21 -0.13; Cu 3.79 5.55 -0.58; Cu 1.26 -2.74 6.04; Cu -1.27 -2.74 6.04; Cu 3.79 1.63 5.43; Cu -3.79 1.63 5.43; Cu -5.06 -2.10 -4.10; Cu 2.52 3.81 5.12; Cu -2.53 3.81 5.12; Cu 3.79 3.21 -5.03; Cu 0.00 -3.21 -6.33; Cu 0.00 5.40 -4.72; Cu 3.79 -1.02 -6.03; Cu -3.80 -1.02 -6.03; Cu -3.79 -4.28 -4.42; Cu -6.32 -3.19 -2.19; Cu 6.31 3.90 1.10; Cu 2.52 -3.21 -6.34; Cu -2.53 -3.21 -6.34; Cu -5.06 -3.84 4.09; Cu 5.05 1.09 -5.52; Cu 2.53 5.40 -4.72; Cu -2.53 5.40 -4.72; Cu 3.79 -2.74 6.03; Cu 5.05 4.95 2.88; Cu -3.80 -2.74 6.03; Cu 1.26 -5.90 4.70; Cu -1.27 -5.90 4.70; Cu -5.06 -0.55 5.72; Cu -5.06 -5.33 -2.48; Cu 1.26 0.52 7.64; Cu -1.27 0.52 7.64; Cu 1.26 2.13 -7.37; Cu -1.27 2.13 -7.37; Cu -0.01 2.70 7.35; Cu -0.01 0.08 -7.97; Cu -0.01 -1.66 7.95; Cu 5.05 3.81 5.12; Cu -0.01 -4.86 6.54; Cu 6.31 4.34 -2.81; Cu 0.00 4.29 -6.95; Cu 2.52 2.70 7.35; Cu -2.53 2.70 7.35; Cu -6.32 -4.93 2.01; Cu 2.52 0.08 -7.97; Cu -2.53 0.08 -7.97; Cu 6.32 5.55 -0.58; Cu -3.80 -5.90 4.70; Cu 2.52 -1.66 7.95; Cu -2.53 -1.66 7.95; Cu 2.52 -4.86 6.54; Cu -2.53 -4.86 6.54; Cu 3.79 0.52 7.64; Cu 2.53 4.29 -6.95; Cu -3.80 0.52 7.64; Cu -2.54 4.29 -6.95; Cu 3.79 2.13 -7.37; Cu -3.80 2.13 -7.37; Cu 1.26 -2.15 -8.25; Cu -1.27 -2.15 -8.25; Cu 1.26 -5.39 -6.64; Cu -1.27 -5.39 -6.64; Cu 1.26 4.89 7.04; Cu -1.27 4.89 7.04; Cu 6.32 3.21 -5.03; Cu -5.06 -3.21 -6.34; Cu 5.05 5.40 -4.72; Cu -6.32 -4.28 -4.42; Cu 1.26 -3.81 8.38; Cu -1.27 -3.81 8.38; Cu 5.05 2.70 7.35; Cu 3.79 -2.15 -8.25; Cu -3.80 -2.15 -8.25; Cu -3.80 -5.39 -6.64; Cu 3.79 4.89 7.04; Cu 5.05 0.08 -7.97; Cu -5.06 -1.66 7.95; Cu -5.06 -4.85 6.54; Cu 5.05 4.28 -6.95; Cu -0.01 -4.35 -8.56; Cu -0.01 1.57 9.57; Cu -0.01 3.14 -9.19; Cu -6.32 -5.90 4.70; Cu 2.52 -4.35 -8.57; Cu -2.53 -4.35 -8.57; Cu -3.80 -3.81 8.38; Cu 1.26 -0.57 9.86; Cu -1.27 -0.57 9.86; Cu 2.52 1.57 9.57; Cu -2.53 1.57 9.57; Cu 2.52 3.14 -9.19; Cu -2.53 3.14 -9.19; Cu 1.26 3.77 9.26; Cu -1.27 3.77 9.26; Cu -0.01 -1.09 -10.14; Cu 1.26 1.15 -10.05; Cu -1.27 1.15 -10.05; Cu 1.26 5.37 -8.86; Cu -1.27 5.37 -8.86; Cu 2.52 -1.09 -10.14; Cu -2.53 -1.09 -10.14; Cu -0.01 -2.79 10.20; Cu 3.79 -0.57 9.86; Cu -3.80 -0.57 9.86; Cu -6.33 -5.39 -6.64; Cu 6.32 4.89 7.04; Cu 3.79 3.77 9.26; Cu -0.01 -5.86 8.98; Cu 3.79 1.15 -10.05; Cu -3.80 1.15 -10.05; Cu -5.06 -4.35 -8.57; Cu 2.52 -2.79 10.20; Cu -2.53 -2.79 10.20; Cu 5.05 1.57 9.58; Cu 5.05 3.14 -9.19; Cu 2.52 -5.86 8.98; Cu -2.54 -5.86 8.98; Cu 3.79 5.37 -8.86; Cu 1.26 -3.39 -10.48; Cu -1.27 -3.39 -10.48; Cu -6.33 -3.81 8.38; Cu -5.06 -1.09 -10.14; Cu -3.80 -3.39 -10.48; Cu -5.06 -2.79 10.20; Cu 1.26 4.20 -10.96; Cu -1.27 4.20 -10.96; Cu 6.32 3.77 9.26; Cu 1.26 2.54 11.49; Cu -1.27 2.54 11.49; Cu -5.06 -5.86 8.98; Cu -0.01 0.44 11.91; Cu 1.26 -4.77 11.06; Cu -1.27 -4.77 11.06; Cu 6.31 5.36 -8.86; Cu -0.01 4.84 11.14; Cu 1.26 -1.73 11.96; Cu -1.27 -1.73 11.96; Cu 2.52 0.44 11.91; Cu -2.53 0.44 11.91; Cu -0.01 -5.49 -10.90; Cu 3.79 4.20 -10.96; Cu 3.79 2.54 11.49; Cu -3.80 2.54 11.49; Cu 2.52 4.84 11.14; Cu -2.53 4.84 11.14; Cu 2.52 -5.49 -10.90; Cu -2.53 -5.49 -10.90; Cu -3.80 -4.77 11.06; Cu 3.79 -1.73 11.96; Cu -3.80 -1.73 11.96; Cu -6.33 -3.39 -10.48; Cu 5.05 0.44 11.91; Cu 5.05 4.84 11.14; Cu -5.06 -5.49 -10.90; Cu 6.31 4.20 -10.96; Cu -6.33 -4.77 11.06"}, "run_times": ["relaxations with the learned potential PET-MAD, which propose the guest's sites, 4 runs (108 to 248 atoms): 90 to 679 s each on 16 vCPUs (AMD EPYC).", "r²SCAN relaxation, 4 runs (108 to 109 atoms): 102 to 119 s each on 8 vCPUs (AMD EPYC).", "r²SCAN single point, with a search for lower electronic states, in the DFT code, 3 runs (108 to 109 atoms): 39 to 44 s each on one H200.", "PBEsol stresses of the perfect crystal, for its lattice, in the DFT code (1 atoms): 4 s on 16 vCPUs (AMD EPYC).", "PBEsol single point, with a search for lower electronic states, in the DFT code, 2 runs (108 to 109 atoms): 24 to 27 s each on one H200.", "RPBE stresses of the perfect crystal, for its lattice, in the DFT code (1 atoms): 5 s on 16 vCPUs (AMD EPYC).", "RPBE single point, with a search for lower electronic states, in the DFT code, 2 runs (108 to 109 atoms): 30 s each on one H200.", "r²SCAN relaxation, 9 runs (248 to 249 atoms): 218 to 657 s each on 32 vCPUs (AMD EPYC, Intel Xeon).", "r²SCAN single point, with a search for lower electronic states, in the DFT code, 7 runs (248 to 249 atoms): 1,971 to 3,932 s each on 32 vCPUs (AMD EPYC 9755, Intel Xeon).", "PBEsol single point, with a search for lower electronic states, in the DFT code, 5 runs (248 to 249 atoms): 52 to 93 s each on one H100.", "RPBE single point, with a search for lower electronic states, in the DFT code, 5 runs (248 to 249 atoms): 52 to 87 s each on one H100.", "r²SCAN relaxation, 7 runs (248 to 249 atoms): 23 to 36 s each on one H100.", "r²SCAN single point, with a search for lower electronic states, in the DFT code, 3 runs (248 to 249 atoms): 134 to 157 s each on one H100."]}